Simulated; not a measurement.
{"material": "amorphous Al₅₉Sc₂₇Ti₉Si₅ oxide", "family": "silicate, aluminate and oxynitride glasses", "design": {"Al": 59, "Mg": 0, "Sr": 0, "La": 0, "Y": 0, "Sc": 27, "Ta": 0, "Ti": 9, "nitrogen": 0}, "nominal_atomic_percent": {"Al": 22.96, "Sc": 10.51, "Ti": 3.5, "Si": 1.95, "O": 61.09}, "method": "One small cell of this glass, which a learned potential quenched from the melt. r²SCAN in the DFT code relaxed the atoms without spin, in a cell whose volume the potential had set, and HSE06 was run on the result. A gap lies between a cell's highest filled and lowest empty levels at Γ, so tail and defect states count. The formation energy is from the elements' crystals and O₂ and N₂ molecules, with no correction. The quench is many orders of magnitude faster than any real melt's, and the glass has no hydrogen or pores, so a deposited film may be denser or lighter. This composition may crystallise or unmix when it is really melted.", "check_against_measurements": "None of these values has been checked against measurements.", "atoms_in_the_cell": {"Al": 18, "O": 49, "Sc": 8, "Si": 2, "Ti": 3}, "shows_crystalline_order": false, "formation_energy_ev_per_atom": -3.268, "r2scan_gap_ev": 3.872, "hse06_gap_ev": 5.2, "relaxation": {"converged": true, "steps": 8, "energy_change_ev": -0.105, "largest_force_left_ev_per_angstrom": 0.029}, "structure_from_the_learned_potential": {"cubic_cell_side_angstrom": 9.824, "positions_angstrom": {"Al": [[7.498, 4.77, 4.013], [6.916, 1.241, 8.044], [5.396, 5.808, 0.096], [5.36, 3.148, 9.09], [5.673, 8.133, 7.127], [0.786, 9.192, 5.743], [3.877, 3.096, 1.723], [1.989, 2.477, 9.482], [4.285, 0.387, 0.61], [0.394, 2.186, 7.235], [2.526, 7.488, 1.124], [1.155, 7.03, 7.763], [6.768, 8.339, 9.77], [6.131, 0.217, 2.752], [1.958, 9.318, 9.123], [3.752, 9.474, 4.744], [4.264, 4.867, 4.299], [0.104, 5.244, 5.844]], "O": [[2.896, 9.219, 1.114], [3.869, 2.17, 0.017], [6.714, 6.675, 1.089], [8.15, 5.158, 5.578], [7.177, 7.91, 6.095], [9.205, 9.018, 4.647], [4.514, 9.189, 6.321], [1.59, 7.575, 9.462], [1.197, 5.035, 4.205], [7.256, 4.515, 8.667], [3.526, 3.576, 3.392], [8.447, 8.719, 0.392], [4.612, 4.724, 8.507], [0.564, 2.478, 3.357], [1.179, 8.865, 7.455], [7.283, 7.867, 3.33], [6.932, 0.322, 4.501], [1.265, 7.157, 2.382], [4.063, 6.587, 1.073], [2.156, 3.485, 1.143], [6.653, 1.952, 9.664], [0.566, 3.595, 6.16], [3.773, 4.313, 5.908], [6.06, 7.088, 8.644], [1.046, 0.919, 9.752], [5.718, 9.21, 1.087], [3.371, 1.315, 5.294], [2.627, 6.131, 7.473], [8.657, 5.376, 2.886], [4.812, 8.994, 3.474], [9.475, 5.894, 7.729], [3.577, 6.468, 3.909], [9.68, 5.606, 0.617], [8.815, 3.161, 0.942], [0.736, 6.954, 5.773], [6.509, 9.39, 8.225], [2.154, 8.756, 4.658], [0.509, 1.153, 5.732], [7.807, 0.939, 2.179], [5.862, 5.318, 3.724], [5.413, 2.12, 7.493], [5.061, 1.612, 2.13], [8.648, 1.494, 7.927], [2.277, 1.947, 7.669], [5.185, 6.378, 6.538], [0.583, 3.329, 8.704], [3.683, 9.761, 8.674], [5.348, 4.065, 0.95], [7.502, 3.039, 3.749]], "Sc": [[1.963, 2.86, 4.799], [8.811, 1.467, 4.059], [8.72, 7.043, 1.757], [0.477, 4.187, 2.259], [5.352, 7.146, 2.707], [7.346, 5.956, 7.215], [8.869, 0.948, 0.312], [6.944, 2.814, 1.775]], "Si": [[7.623, 8.664, 4.718], [3.989, 5.402, 7.114]], "Ti": [[1.798, 6.856, 4.112], [3.855, 1.087, 7.129], [9.049, 4.427, 9.284]]}}, "structure_relaxed_by_dft": {"cubic_cell_side_angstrom": 9.824, "positions_angstrom": {"Al": [[7.503, 4.76, 4.046], [6.91, 1.271, 8.049], [5.405, 5.802, 0.095], [5.294, 3.122, 9.12], [5.668, 8.14, 7.129], [0.779, 9.17, 5.729], [3.856, 3.09, 1.74], [1.986, 2.486, 9.485], [4.272, 0.383, 0.617], [0.397, 2.186, 7.227], [2.535, 7.477, 1.104], [1.174, 7.044, 7.728], [6.763, 8.375, 9.753], [6.108, 0.234, 2.749], [1.953, 9.305, 9.119], [3.741, 9.455, 4.748], [4.273, 4.827, 4.31], [0.122, 5.252, 5.827]], "O": [[2.867, 9.222, 1.087], [3.838, 2.156, 0.027], [6.715, 6.656, 1.108], [8.154, 5.158, 5.603], [7.186, 7.924, 6.1], [9.183, 9.048, 4.639], [4.498, 9.182, 6.323], [1.613, 7.561, 9.435], [1.188, 5.036, 4.221], [7.317, 4.596, 8.687], [3.51, 3.559, 3.405], [8.436, 8.736, 0.404], [4.611, 4.721, 8.507], [0.567, 2.474, 3.359], [1.176, 8.873, 7.445], [7.285, 7.849, 3.334], [6.912, 0.314, 4.485], [1.305, 7.12, 2.379], [4.085, 6.599, 1.079], [2.148, 3.496, 1.145], [6.647, 1.985, 9.657], [0.564, 3.595, 6.155], [3.799, 4.297, 5.92], [6.061, 7.106, 8.66], [1.037, 0.922, 9.729], [5.707, 9.21, 1.083], [3.352, 1.288, 5.289], [2.645, 6.137, 7.434], [8.656, 5.372, 2.91], [4.804, 8.97, 3.469], [9.504, 5.898, 7.731], [3.597, 6.444, 3.922], [9.686, 5.615, 0.634], [8.834, 3.145, 0.948], [0.728, 6.968, 5.757], [6.503, 9.418, 8.215], [2.151, 8.723, 4.655], [0.512, 1.151, 5.723], [7.782, 0.96, 2.169], [5.866, 5.292, 3.728], [5.393, 2.123, 7.506], [5.019, 1.598, 2.13], [8.643, 1.515, 7.939], [2.287, 1.962, 7.649], [5.191, 6.391, 6.532], [0.608, 3.344, 8.69], [3.671, 9.758, 8.659], [5.338, 4.058, 0.954], [7.527, 3.033, 3.751]], "Sc": [[1.941, 2.838, 4.81], [8.806, 1.46, 4.059], [8.65, 7.013, 1.765], [0.474, 4.192, 2.275], [5.364, 7.13, 2.724], [7.404, 5.983, 7.242], [8.878, 0.955, 0.309], [6.972, 2.833, 1.767]], "Si": [[7.609, 8.666, 4.713], [4.008, 5.408, 7.099]], "Ti": [[1.833, 6.837, 4.1], [3.846, 1.084, 7.132], [9.099, 4.457, 9.274]]}}, "run_times": ["a learned potential's quench at 7 K/ps in LAMMPS, 4 melts to a run, 4 runs (401 atoms): 2,865 to 3,291 s each on 4 vCPUs (Intel Xeon).", "a learned potential's quench of 6 small cells in LAMMPS (80 atoms): 215 s on 4 vCPUs (Intel Xeon).", "r²SCAN relaxation, 6 runs (80 to 82 atoms): 29 to 76 s each on 16 vCPUs (AMD EPYC, Intel Xeon).", "r²SCAN single point, 6 runs (80 to 82 atoms): 7 to 15 s each on 16 vCPUs (AMD EPYC, Intel Xeon).", "HSE06 single point, 6 runs (80 to 82 atoms): 12 to 26 s each on 16 vCPUs (AMD EPYC)."]}